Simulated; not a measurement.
{"property": "local vibrational modes of a defect", "host": "α-Al₂O₃", "formula": "Al2O3", "defect": "C on a site of Al paired with Ge on a site of Al", "symbol": "C_Al–Ge_Al", "charge": "+2", "space_group_of_the_host": "R-3c", "series": ["Local modes of C on a site of Al paired with another defect, in α-Al₂O₃", "Local modes of C_Al–Ge_Al in α-Al₂O₃, by charge", "Local modes of C_Al–Ge_Al(+2) across hosts"], "method": "Every value is calculated by DFT, and not measured, in the plane-wave PAW program VASP 6.6.1, and is in the meta-GGA r²SCAN unless it's under another method's name. The cell has 80 sites, on the lattice of r²SCAN in our DFT code, with one mean-value k-point, a cutoff of 500 eV and the PAW files Al, C_GW_new, Ge_d and O_GW_new. Its charge has a uniform background, and its forces no correction for that. Each run began with a rough one in PBEsol, from neutral atoms, whose mismatch in charge can set off a BRMIX warning there. The form and spin that it starts from were the lowest at this charge in HSE06, in a search of many sites, shapes and spins in our DFT code, on an earlier build, in which this charge is stable for some Fermi levels. That leaves out states whose carrier spreads into the host's bands. Such a search misses a lower form in about 4% of cases. r²SCAN relaxed that start, and moved the light atom (C#1) by ±0.02 Å along three axes. The other force constants began as the perfect supercell's in r²SCAN, with guessed springs for new bonds. Those that a local mode needs were then calculated, by further moves along it, until at least 95% of it lay along calculated moves. That analysis is by our own code. To compare methods, the screened hybrid HSE06 and the GGAs PBEsol and RPBE were each set to relax the defect in that cell, and to move it there along the highest of those modes, up to three (only the highest of a degenerate set), allowing for a small change in their shape. All keep that one lattice. Each method's own would change its values. There is no dispersion term, spin–orbit coupling, temperature or zero-point expansion of the lattice.", "lab_check": "For modes of heavier atoms, r²SCAN passed a check against 45 measured lines in semiconductors, with none in an oxide. It found no mode for one. Its harmonic values of the rest were 2.0% off on average and 9% at worst, and its changes between defects in one host were 8% off, with the right sign in 269 of the 270 that were over 3%. HSE06 was about 2% off, and PBEsol and RPBE 3 to 4% too low. Over both H and heavier atoms, 45 isotope shifts were 4.6% off. Most of the measured lines were read in abstracts, reviews and tables, and no mode in a gap of the host's bands was among them.", "known_error": "In 95 defects in oxides, nitrides and other crystals with wide gaps, a cell of about twice this size changed local modes by 0.5% on average and 2.6% at most, but for one that relaxed otherwise. A 2×2×2 k-mesh changed those of about 120 defects by 0.2% on average and 3% at most. Harder PAW files at 950 eV changed 115 defects' modes by 0.5% on average and 7% at most. Moving every atom changed three defects' by at most 0.2%. A mode near a band's edge can count as local in one cell and not in another, and one can be missed if it's weakly localised, above all in a gap, or if it lies mostly on a displaced neighbour. Under 1,000 cm⁻¹ HSE06's values, which come from its forces, are now and then rough. ", "definitions": "A local mode here lies outside the perfect crystal's phonon bands (over 1% above their top, or in a gap and 2.5% clear of them), and has at least 30% of its kinetic energy on the light atoms and their neighbours. The defect's other atoms may have modes of their own, which are given apart, and only where they were calculated and lie over 2% above the bands. The point group is that of the atoms within about 3 Å of the defect, to 0.05 Å. Modes that it makes degenerate are given as one, at their mean, since the cell's shape and its k-points can split them, and can lower the point group too. Wavenumbers are harmonic unless they're called anharmonic, and are for each element's commonest isotope. Whether a mode shows in infrared absorption or Raman scattering isn't calculated. A light atom's force constants and own wavenumbers are with every other atom held, along its three principal axes, and aren't lines of a spectrum. Its quartiles are those of the wavenumbers among which its kinetic energy along that axis is shared once all atoms move. Inside the host's bands these are rough, since they rest mostly on the perfect crystal's force constants, and are no sharp lines. A small v is a vacancy.", "structure_in_r²SCAN": {"shape": "One C lies 0.85 Å from a 6-fold site of Al, with 3 O at 1.30 Å. One Ge lies on a 6-fold site of Al, with 6 O at 1.86 to 1.94 Å. Those two atoms are 3.34 Å apart.", "point_group": "C3", "atoms_Å": {"C#1": "0.000 0.000 0.000", "O#2": "0.657 -1.119 0.018", "O#3": "0.641 1.130 0.018", "O#4": "-1.299 -0.009 0.018", "Ge#5": "0.001 0.000 -3.338"}, "largest_force_left_eV/Å": 0.007}, "electrons_in_r²SCAN": {"net_spin_μB": 0, "least_gap_within_one_spin_at_the_k_point_eV": 4.66, "energies_of_other_net_spins_above_it_unrelaxed_eV": {"2 μB": 5.1}}, "top_of_the_host's_phonon_bands_in_r²SCAN": "877 cm⁻¹, from the force constants of a perfect cell of 190 sites. Those lack the long-range field of the longest longitudinal optical waves, which may lie higher, or in a gap. Without that field a gap among the optical bands can also close, and a mode in it then isn't listed.", "local_modes": [{"r²SCAN_wavenumber_cm⁻¹": 1397, "degeneracy": 2, "split_in_this_cell_into_cm⁻¹": [1399, 1394], "lies": "59% above the host's phonon bands", "shares_of_its_kinetic_energy": {"C#1": 0.75, "O#2": 0.07, "O#4": 0.07, "O#3": 0.07}, "isotopes_in_r²SCAN": [{"change": "¹³C in place of ¹²C at C#1", "wavenumber_cm⁻¹": 1356, "shift_cm⁻¹": -41.0}], "by_method_cm⁻¹": {"r²SCAN": 1399, "HSE06": 1443, "PBEsol": 1391, "RPBE": 1376}, "methods'_range_as_%_of_their_mean": 4.7}, {"r²SCAN_wavenumber_cm⁻¹": 1044, "degeneracy": 1, "lies": "19% above the host's phonon bands", "motion": "It's mostly a motion of other atoms, with under a tenth of its kinetic energy on C#1.", "shares_of_its_kinetic_energy": {"O#3": 0.33, "O#2": 0.33, "O#4": 0.33}, "moves_for_a_longest_of_1": {"C#1": "0.00 -0.01 -0.05", "O#2": "0.49 -0.87 0.04", "O#3": "0.51 0.86 0.04", "O#4": "-1.00 0.02 0.04"}, "changes_of_bonds_with_those_moves": {"C#1–O#2": 0.99, "C#1–O#4": 1.0, "C#1–O#3": 1.01}, "by_method_cm⁻¹": {"r²SCAN": 1044, "HSE06": 1074, "PBEsol": 1030, "RPBE": 1024}, "methods'_range_as_%_of_their_mean": 4.8}], "light_atoms_in_r²SCAN": [{"atom": "C#1", "neighbours_Å": {"O#2": 1.298, "O#4": 1.299, "O#3": 1.299}, "principal_axes": [{"axis": "0.59 -0.81 0.00", "force_constant_eV/Å²": 67.0, "own_wavenumber_cm⁻¹": 1232, "quartiles_cm⁻¹": [1400, 1400, 1400]}, {"axis": "-0.81 -0.59 0.00", "force_constant_eV/Å²": 66.6, "own_wavenumber_cm⁻¹": 1229, "quartiles_cm⁻¹": [1390, 1390, 1390]}, {"axis": "0.00 0.00 1.00", "force_constant_eV/Å²": 23.6, "own_wavenumber_cm⁻¹": 731, "quartiles_cm⁻¹": [630, 830, 830]}]}], "bonds_by_method_Å": {"mean from C#1 to O#2, O#4 and O#3": {"r²SCAN": 1.299, "HSE06": 1.292, "PBEsol": 1.303, "RPBE": 1.306}}, "host_crystal": {"primitive_cell_Å": ["-4.7596 0.0000 0.0000", "2.3798 -4.1219 0.0000", "-2.3798 1.3740 4.3321"], "supercell_matrices": {"80 sites": [[-2, -2, 0], [-2, 0, 0], [0, 0, -2]]}}, "run_times": ["r²SCAN relaxation, force constants and local modes, in VASP, in the small cell (80 atoms): 1,569 s on 16 vCPUs (AMD EPYC).", "HSE06 relaxation and displacements, in VASP, in the small cell (80 atoms): 1,956 s on 16 vCPUs (AMD EPYC).", "PBEsol relaxation and displacements, in VASP, in the small cell (80 atoms): 205 s on 16 vCPUs (AMD EPYC).", "RPBE relaxation and displacements, in VASP, in the small cell (80 atoms): 295 s on 16 vCPUs (AMD EPYC).", "r²SCAN single point at another spin, in VASP, in the small cell (80 atoms): 145 s on 16 vCPUs (AMD EPYC)."]}